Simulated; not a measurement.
{"material": "amorphous Al₆₇Si₃₃ oxide", "family": "silicate, aluminate and oxynitride glasses", "design": {"Al": 67, "Mg": 0, "Sr": 0, "La": 0, "Y": 0, "Sc": 0, "Ta": 0, "Ti": 0, "nitrogen": 0}, "nominal_atomic_percent": {"Al": 25.14, "Si": 12.38, "O": 62.48}, "method": "One small cell of this glass, which a learned potential quenched from the melt. r²SCAN in the DFT code relaxed the atoms without spin, in a cell whose volume the potential had set, and HSE06 was run on the result. A gap lies between a cell's highest filled and lowest empty levels at Γ, so tail and defect states count. The formation energy is from the elements' crystals and O₂ and N₂ molecules, with no correction. The quench is many orders of magnitude faster than any real melt's, and the glass has no hydrogen or pores, so a deposited film may be denser or lighter. This composition may crystallise or unmix when it is really melted.", "check_against_measurements": "None of these values has been checked against measurements.", "atoms_in_the_cell": {"Al": 20, "O": 50, "Si": 10}, "shows_crystalline_order": false, "formation_energy_ev_per_atom": -3.054, "r2scan_gap_ev": 4.636, "hse06_gap_ev": 5.734, "relaxation": {"converged": true, "steps": 5, "energy_change_ev": -0.052, "largest_force_left_ev_per_angstrom": 0.016}, "structure_from_the_learned_potential": {"cubic_cell_side_angstrom": 10.068, "positions_angstrom": {"Al": [[8.114, 4.178, 4.806], [5.564, 8.25, 7.179], [6.831, 0.713, 7.549], [5.368, 4.683, 3.113], [9.248, 7.978, 0.888], [3.355, 9.328, 5.05], [0.849, 0.475, 6.608], [4.026, 9.908, 2.027], [9.161, 0.541, 9.06], [7.475, 5.613, 7.602], [0.48, 5.833, 1.819], [1.783, 9.314, 10.016], [1.138, 2.832, 9.046], [0.15, 5.846, 8.625], [8.77, 8.308, 6.834], [5.496, 7.617, 3.972], [4.865, 5.844, 6.124], [9.283, 3.024, 7.095], [6.545, 3.966, 0.424], [5.57, 6.294, 9.995]], "O": [[1.736, 5.918, 7.972], [10.067, 9.361, 0.137], [8.879, 6.742, 7.795], [4.901, 4.269, 6.714], [7.57, 8.241, 0.928], [4.338, 8.07, 2.676], [2.079, 6.392, 2.242], [5.381, 9.831, 0.973], [9.226, 7.972, 5.208], [4.869, 5.958, 4.326], [0.818, 2.038, 7.445], [3.677, 2.106, 7.367], [10.009, 1.926, 0.038], [2.309, 8.218, 4.219], [8.934, 5.561, 4.176], [5.87, 7.891, 9.192], [3.988, 7.04, 7.158], [1.783, 2.517, 3.75], [6.37, 6.614, 6.684], [0.438, 0.622, 4.944], [3.94, 3.66, 2.504], [9.846, 9.541, 7.6], [3.703, 0.481, 3.77], [9.983, 4.091, 8.468], [2.495, 8.113, 9.057], [10.035, 6.508, 0.211], [7.16, 7.554, 3.636], [0.143, 4.158, 1.64], [4.941, 8.58, 5.37], [7.187, 9.113, 6.961], [4.168, 2.731, 4.789], [8.371, 1.663, 7.792], [9.587, 7.304, 2.525], [2.416, 9.057, 1.619], [5.123, 3.004, 0.186], [7.364, 0.134, 9.313], [9.469, 2.971, 5.131], [7.877, 3.08, 0.968], [5.87, 5.337, 1.476], [6.782, 5.195, 9.185], [3.433, 1.562, 1.765], [3.943, 5.971, 9.566], [9.544, 1.859, 2.693], [2.44, 3.329, 0.024], [8.033, 4.286, 6.613], [6.684, 3.9, 3.9], [6.085, 1.839, 6.448], [2.489, 0.62, 9.137], [4.927, 9.894, 7.857], [2.593, 9.966, 6.558]], "Si": [[4.772, 2.734, 6.309], [2.666, 7.782, 2.727], [0.282, 1.976, 4.109], [3.015, 6.722, 8.486], [3.48, 0.581, 7.842], [8.685, 7.139, 3.958], [3.711, 2.987, 0.915], [6.497, 9.096, 0.11], [9.396, 2.805, 1.358], [3.354, 2.173, 3.482]]}}, "structure_relaxed_by_dft": {"cubic_cell_side_angstrom": 10.068, "positions_angstrom": {"Al": [[8.125, 4.171, 4.781], [5.563, 8.253, 7.17], [6.836, 0.721, 7.536], [5.379, 4.693, 3.122], [9.241, 7.987, 0.905], [3.349, 9.331, 5.041], [0.85, 0.472, 6.604], [4.028, 9.921, 2.034], [9.153, 0.551, 9.063], [7.457, 5.607, 7.582], [0.484, 5.841, 1.834], [1.78, 9.31, 10.019], [1.141, 2.85, 9.037], [0.144, 5.852, 8.632], [8.766, 8.303, 6.833], [5.499, 7.612, 3.985], [4.836, 5.844, 6.123], [9.281, 3.037, 7.087], [6.556, 3.955, 0.42], [5.571, 6.277, 9.993]], "O": [[1.741, 5.874, 8.0], [10.058, 9.368, 0.136], [8.863, 6.736, 7.801], [4.905, 4.274, 6.734], [7.563, 8.25, 0.948], [4.346, 8.091, 2.687], [2.092, 6.405, 2.221], [5.361, 9.837, 0.948], [9.228, 7.956, 5.217], [4.849, 5.961, 4.326], [0.817, 2.046, 7.439], [3.685, 2.107, 7.385], [10.02, 1.93, 0.037], [2.293, 8.222, 4.22], [8.968, 5.541, 4.142], [5.875, 7.882, 9.199], [3.969, 7.04, 7.168], [1.786, 2.51, 3.739], [6.354, 6.618, 6.668], [0.45, 0.617, 4.94], [3.95, 3.656, 2.507], [9.84, 9.545, 7.597], [3.719, 0.497, 3.771], [9.961, 4.094, 8.477], [2.464, 8.096, 9.065], [10.038, 6.521, 0.222], [7.158, 7.503, 3.656], [0.157, 4.162, 1.639], [4.931, 8.58, 5.371], [7.184, 9.116, 6.949], [4.147, 2.739, 4.806], [8.371, 1.672, 7.796], [9.605, 7.325, 2.539], [2.427, 9.066, 1.621], [5.133, 2.99, 0.182], [7.357, 0.134, 9.312], [9.473, 2.962, 5.122], [7.887, 3.069, 0.969], [5.877, 5.323, 1.47], [6.777, 5.178, 9.172], [3.421, 1.57, 1.762], [3.941, 5.971, 9.582], [9.539, 1.865, 2.7], [2.455, 3.34, 0.007], [8.035, 4.289, 6.59], [6.692, 3.904, 3.886], [6.082, 1.846, 6.445], [2.5, 0.613, 9.143], [4.92, 9.889, 7.853], [2.596, 9.97, 6.561]], "Si": [[4.765, 2.74, 6.315], [2.674, 7.791, 2.728], [0.29, 1.973, 4.107], [3.01, 6.711, 8.496], [3.484, 0.579, 7.847], [8.695, 7.119, 3.961], [3.721, 2.984, 0.911], [6.492, 9.095, 0.106], [9.407, 2.802, 1.361], [3.362, 2.194, 3.479]]}}, "run_times": ["a learned potential's quench at 7 K/ps in LAMMPS, 4 melts to a run, 4 runs (397 to 400 atoms): 4,119 to 4,486 s each on 4 vCPUs (AMD EPYC).", "a learned potential's quench of 6 small cells in LAMMPS (80 atoms): 161 s on 4 vCPUs (Intel Xeon).", "r²SCAN relaxation, 6 runs (80 atoms): 19 to 34 s each on 16 vCPUs (AMD EPYC, Intel Xeon).", "r²SCAN single point, 6 runs (80 atoms): 5 to 8 s each on 16 vCPUs (AMD EPYC, Intel Xeon).", "HSE06 single point, 6 runs (80 atoms): 10 to 19 s each on 16 vCPUs (AMD EPYC, Intel Xeon)."]}